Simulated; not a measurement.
{"formula": "SbAt3Br2Cl6", "space_group": "P-1", "property": "orbital make-up of the electronic states", "method": {"name": "r²SCAN+rVV10, with Löwdin's projections of the states", "program": "our DFT code", "known_error": "In our tests on 61 crystals, our DFT code and VASP agreed within 0.05 eV on a centre and 1 point on a share nine times in ten, but another choice of orbitals often changes a share by 10 to 60% of itself, and typically moves a centre by 0.1 eV, or by 0.3 for an early metal's d and 0.7 for a metal's p."}, "notes": ["Our DFT code projects the states on free atoms' orbitals, made orthogonal by Löwdin's method, and our own script averages over energy, so counts and shares are approximate.", "A shell's centre is the mean energy of the middle 80% of its filled states, over all its element's atoms, and its marks are the means around their 10% and 90% points. Its count includes its share of the bonds, so a formally empty shell has one too.", "Energies are from the valence-band top, and states are counted down to −17 eV. A shell may have gaps between its marks, so its centre is a mean and needn't be a level. Weight in a distant band can pull a mark far out, and the centre too.", "The shares of the highest filled and the lowest empty state are means over any states that are degenerate with them. Those within 0.3 eV can differ, since a flatter band nearby can outweigh that state.", "The rest of the states lies in shells that aren't named, such as most elements' outer s, or in no orbital, as between the atoms.", "These states are calculated without spin–orbit coupling, which would split At 6p, Br 4p and Sb 5p.", "The remaining notes are on the crystal's structure and ground state.", "Nearly all the compounds of At from which the hull is built are copies of like elements' compounds, so a missing competing phase is likelier than usual.", "Spin–orbit coupling, left out unless a result names it, is strong in At. In our r²SCAN tests it raised four astatides' formation energies by 0.2 eV per At atom, lowered KAtF₄'s by as much, and narrowed the astatides' gaps by up to 0.9 eV.", "With spin–orbit coupling a gap in r²SCAN+rVV10 is usually too narrow, so it needn't be nearer the real one than the gap without."], "caution": "The crystal's structure or ground state is in some doubt; see the notes after the results.", "structure": {"cell": {"a": 7.308, "b": 7.275, "c": 7.756, "alpha": 86.83, "beta": 97.64, "gamma": 96.66}, "sites": [["Sb", "1a", 0, 0, 0], ["At", "1g", 0, 0.5, 0.5], ["At", "2i", 0.3368, 0.7333, 0.6867], ["Br", "2i", 0.4848, 0.2472, 0.5842], ["Cl", "2i", 0.1021, 0.0272, 0.2997], ["Cl", "2i", 0.1603, 0.7201, 1.0022], ["Cl", "2i", 0.274, 0.1906, 0.9364]], "relaxed_in": "r²SCAN+rVV10", "starting_structure": "a guess, made by putting other elements into another crystal's structure, with its cell estimated from like compounds, by learned potentials and a fit to DFT's volumes"}, "values": {"filled_shells": {"Sb 5s": {"electrons_per_atom": 1.3, "centre_eV": -11.47, "lower_mark_eV": -16.8, "upper_mark_eV": -9.3}, "Sb 5p": {"electrons_per_atom": 2.2, "centre_eV": null, "lower_mark_eV": null, "upper_mark_eV": -5.1}, "At 6p": {"electrons_per_atom": 4.6, "centre_eV": -2.14, "lower_mark_eV": -4.9, "upper_mark_eV": -0.3}, "Br 4p": {"electrons_per_atom": 5.2, "centre_eV": -2.09, "lower_mark_eV": -4.5, "upper_mark_eV": -0.7}, "Cl 3p": {"electrons_per_atom": 5.4, "centre_eV": -2.92, "lower_mark_eV": -5.4, "upper_mark_eV": -1.7}}, "shares_within_0.3_eV_of_the_valence_band_top_percent": {"At 6p": 79, "Br 4p": 17, "Cl 3p": 3, "the rest": 1}, "shares_within_0.3_eV_of_the_conduction_band_bottom_percent": {"Cl 3p": 58, "Sb 5s": 31, "At 6p": 5, "Br 4p": 2, "the rest": 4}, "shares_of_the_highest_filled_state_percent": {"At 6p": 77, "Br 4p": 19, "Cl 3p": 3, "the rest": 1}, "shares_of_the_lowest_empty_state_percent": {"Cl 3p": 57, "Sb 5s": 32, "At 6p": 5, "Br 4p": 2, "the rest": 5}}, "ground_state": {"method": "r²SCAN+rVV10", "program": "our DFT code", "energy_above_hull_meV_per_atom": 12, "magnetic_order": "none"}, "notes_on_the_results": {"notes": ["Part of Sb 5p lies far down, among the s bands, which pull its lower mark down to −15.6 eV, and can pull its centre too, which comes out at −8.45 eV, so neither is given as a value.", "The remaining notes are on the crystal's structure and ground state.", "At its size, the gap in r²SCAN+rVV10 is typically 20 to 40% too narrow, by our tests, and can be under half the real one."]}, "run_times": {"this_property": ["Our DFT code, r²SCAN+rVV10 single point with density of states (12 atoms, 4×4×4 k-mesh, 8×8×8 k-mesh for the density of states): 59 s on 16 vCPUs (Intel Xeon)."]}}